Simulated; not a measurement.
{"formula": "CmTaO4", "space_group": "P2/c", "property": "magnetic ground state among collinear orders", "method": {"name": "r²SCAN", "program": "dft", "known_error": "On compounds of Ce, Yb and the actinides in our tests, it told rightly whether a magnet has a net moment or is an antiferromagnet in 29 of 41, and gave moments to 30 of 43 that have no magnetic order."}, "notes": ["The moments are spins alone, and a site's is that within a sphere whose radius is about 0.4 of its atom's shortest bond.", "The values with spin–orbit coupling rest on a further run, with no atom moved and the spins started along c. All the others leave it out.", "Nearly all the compounds of Cm from which the hull is built are copies of like elements' compounds, so a missing competing phase is likelier than usual.", "In a wide-gap oxide of Ti, V, Nb, Ta, Mo or W, the gap in r²SCAN is typically 0 to 15% below the measured edge of absorption, by our tests.", "With spin–orbit coupling a gap in r²SCAN is usually too narrow, so it needn't be nearer the real one than the gap without."], "caution": "Some of these results are doubtful; see the notes after them.", "values": {"magnetic_order": "antiferromagnetic", "kind_of_order_is_decided_in_this_method": true, "net_moment_μB_per_formula_unit": 0.0, "site_moments_μB": {"Cm": [6.43, -6.43]}, "with_spin_orbit": {"sizes_of_spin_moments_μB": {"Cm": 6.25}}, "without_it_on_the_same_k_points": {"sizes_of_spin_moments_μB": {"Cm": 6.43}}, "list_of_orders": [{"order": "spins opposed in all of the Cm–Cm pairs at 3.76 Å, all at 4.02 Å, all at 5.23 Å and none at 5.59 Å", "energy_meV_per_magnetic_atom": -9.7}, {"order": "the ground state's order (spins opposed in all of the Cm–Cm pairs at 3.76 Å, all at 4.02 Å, none at 5.23 Å and none at 5.59 Å)", "energy_meV_per_magnetic_atom": -9.5}, {"order": "spins opposed in all of the Cm–Cm pairs at 3.76 Å, none at 4.02 Å, all at 5.23 Å and all at 5.59 Å", "energy_meV_per_magnetic_atom": -7.0}, {"order": "spins opposed in all of the Cm–Cm pairs at 3.76 Å, none at 4.02 Å, none at 5.23 Å and all at 5.59 Å", "energy_meV_per_magnetic_atom": -6.8}, {"order": "parallel spins", "energy_meV_per_magnetic_atom": 0}]}, "structure": {"cell": {"a": 5.229, "b": 5.59, "c": 5.41, "beta": 96.72}, "sites": [["Cm", "2e", 0, 0.2341, 0.25], ["Ta", "2f", 0.5, 0.6875, 0.25], ["O", "4g", 0.2557, 0.0927, 0.6097], ["O", "4g", 0.2751, 0.4367, 0.993]], "relaxed_in": "r²SCAN", "starting_structure": "a guess, made by putting other elements into another crystal's structure, with its cell estimated from like compounds, by learned potentials and a fit to DFT's volumes"}, "ground_state": {"method": "r²SCAN", "program": "dft", "energy_above_hull_meV_per_atom": 0}, "notes_on_the_results": {"notes": ["By their coarse meshes of k-points, the list's energies can be several meV off.", "Spins are opposed in all of the Cm–Cm pairs at 3.76 Å and in all at 4.02 Å. The spins form alternating (001) layers, 2.7 Å apart.", "This is the lowest state found from 12 collinear starts. The list's distances and energies, per Cm, are from rougher runs with fewer k-points, on the structure relaxed from parallel spins. With the full k-points, and relaxed only where that promised a gain, this state lies 9.5 meV per Cm below parallel spins. Relaxing this order promised next to no gain, so its structure is the one to which the parallel start relaxed. The order that is lowest in the list has no final run to set against this one, so the pattern of the opposed spins is in doubt. The list leaves out further states, from −5.4 up."]}}